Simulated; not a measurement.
{"reaction": "W((CH3)3CN)2(N(CH3)2)2 + NH3 → W((CH3)3CNH)((CH3)3CN)(N(CH3)2)2(NH2)", "what": "Addition in the gas: the H–NH2 bond of NH3 adds across W=(CH3)3CN, with NH2 going to W.", "abbreviations": {"(CH3)3CN": "tert-butylimido, bound by N"}, "about": "One reaction of two uncharged molecules in the gas. The first is a precursor for atomic layer or chemical vapour deposition, a fragment of one or the product of its earlier exchanges, and the other a co-reactant, etchant, by-product or radical that it may meet. Such reactions run where doses overlap, and are only analogues of those on a surface. The reaction was listed by rule, so the same pair may react faster in another way, and its molecules may never have been made. Each is taken as a monomer, though some, such as BH3 and many of Al's, dimerise. Formulas show which atoms are joined, and no multiple bonds.", "method": {"program": "PySCF 2.15.1, in Gaussian basis sets with density fitting. Elements beyond Kr have scalar-relativistic core potentials, and lighter ones no relativity.", "search": "The learned potential OrbMol-v2 searched each molecule's shapes, conformers and spins. It sought the path from random guesses with the bonds half made, and by drawing the free molecules together, and followed each saddle down on both sides. Isomers of one complex are taken to interconvert freely.", "structures": "The lowest few forms of each molecule and the lowest path's saddles were relaxed in ωB97X-D3(BJ), in def2-TZVP with def2-SVP on C and H. So were that path's intermediates, and the reactants' complex and the deepest one where the potential binds them by over 34 kJ/mol, in one whole spin. That functional also gave the harmonic vibrations (by finite differences), the dipoles, the Mayer bond orders and the Hirshfeld charges, whose free atoms are spherical, spin-restricted Hartree–Fock ones.", "energies": "Single points on those structures in def2-TZVPD, with no counterpoise correction. ωB97M-V is the main method, and each molecule has the spin that is lowest in it. Open shells are unrestricted, and so is a singlet saddle, pair's complex or molecule with a partly filled d shell, where ωB97X-D3(BJ) finds that lower. Those states were tested for stability only in that functional, from which the others start. The d⁰ molecules of Cr, Ru and Os were tested too, unless a doubt says otherwise, but are taken as open shells only where all four functionals prefer that by 8 kJ/mol or more, since exact exchange favours it. Other singlet molecules are restricted and untested. r²SCAN has no exact exchange, and usually puts barriers too low. Spin–orbit coupling is left out, but for the levels of free O, OH and halogen atoms, which are from separate first-order PBE0 runs in our DFT code.", "thermal_terms": "Ideal gases at 1 bar, of rigid rotors with unscaled harmonic vibrations, each in one conformer. The entropy of modes under about 100 cm⁻¹ is damped by Grimme's formula. All the methods share these terms.", "rates": "Transition-state theory from the free reactants over each saddle, with Eckart's tunnelling. That is in series with their meeting, as hard spheres 5 Å across, and with the products' parting, by detailed balance with such a meeting (or for a single product, with its falling apart at kT/h). They're forward rates, in the limit of high pressure, with any complex in a steady state. An error of 10 kJ/mol changes one eightfold at 300 °C. The shared entropies' error can be tenfold too, and isn't in the spread."}, "known_errors": ["Against measurements on small molecules, ωB97M-V missed three of our five marks. Its reaction enthalpies are off by 7 kJ/mol on average (8%) in 27 cases with no transition metal, which passed, and by 20 (24%) in 14 with one, which missed. Its 16 rates of abstraction are off threefold on average, which passed. Its 12 other rates are off twentyfold, and their changes between like cases by 106%, which missed. The worst are its only two of transition metals: Ti(NMe2)4 with NH3 is ten million times too slow, for no known reason, and Fe(CO)4 with H2, which changes spin, 20,000 times too fast. Its 20 activation energies are off by 7 kJ/mol (42%), which missed. In that order CCSD(T), which lacks that Ti case, is off by 6%, 16%, elevenfold, eightfold and 21%. Four more cases have no calculated rate. Nearly all the rates are of silanes and germanes, and none is of Mo, W, Ru, Rh or Ir, nor of an exchange between centres, a silylation, an addition to an oxo or a transfer of O.", "In 47 random cases with a rate, most of them small, a separate search from other random starts gave one over ten times higher in 1 (2%), by 300,000 times, and over ten times lower in 2.", "DFT refines only the potential's lowest saddle for a stage, unless that fails. "], "molecules": {"W((CH3)3CN)2(N(CH3)2)2": {"spin": "singlet", "charges_e": ["W +0.65"], "dipole_D": 0.29, "symmetry_number": 2}, "NH3": {"spin": "singlet", "reacting_bonds": ["H–N 1.01 Å, order 1.00"], "dipole_D": 1.7, "symmetry_number": 3}, "W((CH3)3CNH)((CH3)3CN)(N(CH3)2)2(NH2)": {"spin": "singlet", "reacting_bonds": ["W–N 1.98 Å, order 1.23", "H–N 1.01 Å, order 0.92"], "charges_e": ["W +0.68"], "dipole_D": 1.62, "symmetry_number": 1}}, "the_parted_bond_in_the_product": "H–N 3.84 Å, order 0.00", "reaction_enthalpy_at_298_K_kJ_mol": {"ωB97M-V": -0.7, "PW6B95-D3(BJ)": 0.4, "PBE0-D3(BJ)": 2.2, "r²SCAN-D4": -4.4, "range": "6.6 kJ/mol, of values near zero", "signs": "differ"}, "of_which_zero_point_kJ_mol": 16.0, "reaction_entropy_at_298_K_J_mol_K": -187.2, "ωB97M-V_reaction_free_energy_at_1_bar_kJ_mol": {"100 °C": 68.3, "200 °C": 85.6, "300 °C": 102.5, "400 °C": 118.9}, "paths": [{"whole_spin": "singlet", "tries": 200, "path": "The lowest found. A lower one may exist.", "stages": [{"saddle_between": "the reactants' complex and the product, by descents on the potential, whose saddle is like this one", "imaginary_mode_cm-1": "1515i", "enthalpy_over_the_free_reactants_at_298_K_kJ_mol": {"ωB97M-V": 81.5, "PW6B95-D3(BJ)": 83.1, "PBE0-D3(BJ)": 77.4, "r²SCAN-D4": 72.9, "range": "10.2 kJ/mol, 13% of their mean size", "signs": "agree"}, "of_which_zero_point_kJ_mol": 1.4, "entropy_at_298_K_J_mol_K": -184.6, "parting": ["H–N 1.34 Å, order 0.42"], "forming": ["W–N 2.34 Å, order 0.48", "H–N 1.25 Å, order 0.47"], "charge_on_the_first_reactants_atoms_e": 0.07, "structure_Å": "W 0.00 0.00 0.00; C -0.52 2.87 -2.78; H -1.21 3.28 -2.03; H -0.78 3.29 -3.77; H 0.50 3.20 -2.53; C -0.60 1.33 -2.82; C 0.41 0.77 -3.83; H 0.34 -0.33 -3.87; H 0.21 1.17 -4.84; H 1.44 1.04 -3.55; C -2.03 0.90 -3.21; H -2.76 1.29 -2.49; H -2.11 -0.20 -3.23; H -2.28 1.29 -4.21; N -0.30 0.79 -1.52; C 3.34 2.16 1.61; H 2.87 2.20 2.60; H 3.97 1.26 1.56; H 3.99 3.05 1.49; C 2.26 2.12 0.51; C 2.93 2.06 -0.87; H 3.57 1.16 -0.94; H 3.55 2.95 -1.05; H 2.16 1.99 -1.65; C 1.37 3.37 0.62; H 1.95 4.29 0.47; H 0.58 3.33 -0.15; H 0.89 3.40 1.60; N 1.45 0.93 0.73; C -2.68 1.40 0.42; H -2.19 2.07 -0.30; H -2.94 2.00 1.31; H -3.63 1.05 -0.03; N -1.82 0.29 0.77; C -2.45 -0.56 1.77; H -3.46 -0.84 1.44; H -2.55 -0.03 2.74; H -1.88 -1.48 1.93; C -0.15 -2.41 -1.78; H -0.51 -3.43 -1.56; H -1.01 -1.82 -2.12; H 0.58 -2.49 -2.61; N 0.45 -1.82 -0.60; C 1.54 -2.63 -0.08; H 1.16 -3.58 0.36; H 2.10 -2.09 0.69; H 2.24 -2.89 -0.89; N 0.53 -0.78 2.15; H 1.35 0.19 1.72; H 0.82 -1.73 2.34; H -0.07 -0.48 2.91"}]}], "rates": {"°C": [100, 200, 300, 400], "log10_rate_constant_cm3_per_molecule_and_s": {"ωB97M-V": [-26.6, -24.2, -22.5, -21.3], "PW6B95-D3(BJ)": [-26.8, -24.4, -22.7, -21.4], "PBE0-D3(BJ)": [-26.0, -23.7, -22.1, -20.9], "r²SCAN-D4": [-25.4, -23.2, -21.7, -20.6], "range": [1.4, 1.2, 1.0, 0.8]}, "ωB97M-V_log10_chance_per_collision": [-17.3, -15.0, -13.3, -12.1], "ωB97M-V_limited_at_300_°C_by": "a saddle", "ωB97M-V_tunnelling_factor_at_the_highest_saddle": [6.3, 2.8, 2.0, 1.6]}, "doubts": ["A single product has to lose its energy in collisions, so at a reactor's low pressure the rate can be far lower, or the product may fall apart in another way."], "run_times": ["search over shapes, conformers and spins, with the learned potential OrbMol-v2, 2 runs (47 to 51 atoms): 424 to 465 s each on 16 vCPUs (AMD EPYC).", "ωB97X-D3(BJ) relaxations and vibrations, and single points in four functionals, in PySCF, 2 runs (47 to 51 atoms): 10,201 to 15,812 s each on 32 vCPUs (AMD EPYC).", "search over shapes, conformers and spins, with the learned potential OrbMol-v2 (4 atoms): 12 s on 4 vCPUs (AMD EPYC).", "ωB97X-D3(BJ) relaxations and vibrations, and single points in four functionals, in PySCF (4 atoms): 16 s on 4 vCPUs (AMD EPYC).", "search for a reaction's path, with the learned potential OrbMol-v2 (51 atoms): 4,331 s on 16 vCPUs (AMD EPYC).", "ωB97X-D3(BJ) saddle search and vibrations, and single points in four functionals, in PySCF (51 atoms): 12,801 s on 32 vCPUs (AMD EPYC).", "search for a reaction's path, with the learned potential OrbMol-v2 (51 atoms): 3,273 s on 32 vCPUs (AMD EPYC)."]}